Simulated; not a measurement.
{"reaction": "Sb(N(CH3)2)3 + CH3 → Sb(CH3NCH2)(N(CH3)2)2 + CH4", "what": "Abstraction in the gas: CH3 takes H from C.", "about": "One reaction of two uncharged molecules in the gas. The first is a precursor for atomic layer or chemical vapour deposition, a fragment of one or the product of its earlier exchanges, and the other a co-reactant, etchant, by-product or radical that it may meet. Such reactions run where doses overlap, and are only analogues of those on a surface. The reaction was listed by rule, so the same pair may react faster in another way, and its molecules may never have been made. Each is taken as a monomer, though some, such as BH3 and many of Al's, dimerise. Formulas show which atoms are joined, and no multiple bonds.", "method": {"program": "PySCF 2.15.1, in Gaussian basis sets with density fitting. Elements beyond Kr have scalar-relativistic core potentials, and lighter ones no relativity.", "search": "The learned potential OrbMol-v2 searched each molecule's shapes, conformers and spins. It sought the path from random guesses with the bonds half made, and by drawing the free molecules together, and followed each saddle down on both sides. Isomers of one complex are taken to interconvert freely.", "structures": "The lowest few forms of each molecule and the lowest path's saddles were relaxed in ωB97X-D3(BJ), in def2-TZVP with def2-SVP on C and H. So were that path's intermediates, and the reactants' complex and the deepest one where the potential binds them by over 34 kJ/mol, in one whole spin. That functional also gave the harmonic vibrations (by finite differences), the dipoles, the Mayer bond orders and the Hirshfeld charges, whose free atoms are spherical, spin-restricted Hartree–Fock ones.", "energies": "Single points on those structures in def2-TZVPD, with no counterpoise correction. ωB97M-V is the main method, and each molecule has the spin that is lowest in it. Open shells are unrestricted, and so is a singlet saddle, pair's complex or molecule with a partly filled d shell, where ωB97X-D3(BJ) finds that lower. Those states were tested for stability only in that functional, from which the others start. The d⁰ molecules of Cr, Ru and Os were tested too, unless a doubt says otherwise, but are taken as open shells only where all four functionals prefer that by 8 kJ/mol or more, since exact exchange favours it. Other singlet molecules are restricted and untested. r²SCAN has no exact exchange, and usually puts barriers too low. Spin–orbit coupling is left out, but for the levels of free O, OH and halogen atoms, which are from separate first-order PBE0 runs in our DFT code.", "thermal_terms": "Ideal gases at 1 bar, of rigid rotors with unscaled harmonic vibrations, each in one conformer. The entropy of modes under about 100 cm⁻¹ is damped by Grimme's formula. All the methods share these terms.", "rates": "Transition-state theory from the free reactants over each saddle, with Eckart's tunnelling. That is in series with their meeting, as hard spheres 5 Å across, and with the products' parting, by detailed balance with such a meeting (or for a single product, with its falling apart at kT/h). They're forward rates, in the limit of high pressure, with any complex in a steady state. An error of 10 kJ/mol changes one eightfold at 300 °C. The shared entropies' error can be tenfold too, and isn't in the spread."}, "known_errors": ["Against measurements on small molecules, ωB97M-V missed three of our five marks. Its reaction enthalpies are off by 7 kJ/mol on average (8%) in 27 cases with no transition metal, which passed, and by 20 (24%) in 14 with one, which missed. Its 16 rates of abstraction are off threefold on average, which passed. Its 12 other rates are off twentyfold, and their changes between like cases by 106%, which missed. The worst are its only two of transition metals: Ti(NMe2)4 with NH3 is ten million times too slow, for no known reason, and Fe(CO)4 with H2, which changes spin, 20,000 times too fast. Its 20 activation energies are off by 7 kJ/mol (42%), which missed. In that order CCSD(T), which lacks that Ti case, is off by 6%, 16%, elevenfold, eightfold and 21%. Four more cases have no calculated rate. Nearly all the rates are of silanes and germanes, and none is of Mo, W, Ru, Rh or Ir, nor of an exchange between centres, a silylation, an addition to an oxo or a transfer of O.", "In 47 random cases with a rate, most of them small, a separate search from other random starts gave one over ten times higher in 1 (2%), by 300,000 times, and over ten times lower in 2.", "DFT refines only the potential's lowest saddle for a stage, unless that fails. "], "molecules": {"Sb(N(CH3)2)3": {"spin": "singlet", "reacting_bonds": ["C–H 1.11 Å, order 0.95"], "charges_e": ["Sb +0.45", "C -0.08"], "dipole_D": 0.31, "symmetry_number": 1}, "CH3": {"spin": "doublet", "dipole_D": 0.0, "symmetry_number": 6}, "Sb(CH3NCH2)(N(CH3)2)2": {"spin": "doublet", "charges_e": ["Sb +0.47"], "dipole_D": 1.38, "symmetry_number": 1}, "CH4": {"spin": "singlet", "reacting_bonds": ["C–H 1.10 Å, order 1.00"], "dipole_D": 0.0, "symmetry_number": 12}}, "reaction_enthalpy_at_298_K_kJ_mol": {"ωB97M-V": -64.2, "PW6B95-D3(BJ)": -70.6, "PBE0-D3(BJ)": -64.0, "r²SCAN-D4": -61.5, "range": "9.1 kJ/mol, 14% of their mean size", "signs": "agree"}, "of_which_zero_point_kJ_mol": 3.1, "reaction_entropy_at_298_K_J_mol_K": 5.7, "ωB97M-V_reaction_free_energy_at_1_bar_kJ_mol": {"100 °C": -66.3, "200 °C": -66.8, "300 °C": -67.3, "400 °C": -67.7}, "paths": [{"whole_spin": "doublet", "tries": 200, "path": "The lowest found. A lower one may exist.", "stages": [{"saddle_between": "the reactants' complex and the products' complex, by descents on the potential, whose saddle is like this one", "imaginary_mode_cm-1": "1434i", "enthalpy_over_the_free_reactants_at_298_K_kJ_mol": {"ωB97M-V": 32.8, "PW6B95-D3(BJ)": 20.1, "PBE0-D3(BJ)": 15.9, "r²SCAN-D4": 14.9, "range": "17.9 kJ/mol, 86% of their mean size", "signs": "agree"}, "of_which_zero_point_kJ_mol": -2.7, "entropy_at_298_K_J_mol_K": -129.6, "parting": ["C–H 1.27 Å, order 0.61"], "forming": ["C–H 1.48 Å, order 0.43"], "charge_on_the_first_reactants_atoms_e": 0.06, "spin_on_them": 0.45, "structure_Å": "Sb 0.00 0.00 0.00; C 0.35 -3.03 -0.13; H 1.40 -3.28 -0.37; H -0.19 -2.86 -1.07; H -0.10 -3.91 0.37; N 0.23 -1.86 0.72; C 0.90 -2.01 2.00; H 0.79 -1.08 2.60; H 1.98 -2.22 1.90; H 0.45 -2.83 2.59; C 1.59 -0.81 -2.47; H 0.67 -1.37 -2.65; H 2.39 -1.52 -2.20; H 1.88 -0.33 -3.43; N 1.37 0.20 -1.45; C 2.54 1.02 -1.18; H 3.42 0.42 -0.86; H 2.84 1.59 -2.08; H 2.32 1.75 -0.38; C -1.73 0.31 -2.36; H -2.44 -0.10 -3.09; H -2.30 1.34 -1.89; H -0.82 0.69 -2.86; N -1.42 -0.61 -1.32; C -2.61 -1.22 -0.73; H -2.32 -1.89 0.10; H -3.32 -0.47 -0.33; H -3.14 -1.82 -1.49; C -2.87 2.52 -1.20; H -3.89 2.60 -1.59; H -2.21 3.35 -1.50; H -2.81 2.27 -0.13"}]}], "rates": {"°C": [100, 200, 300, 400], "log10_rate_constant_cm3_per_molecule_and_s": {"ωB97M-V": [-17.3, -16.4, -15.9, -15.4], "PW6B95-D3(BJ)": [-15.5, -15.1, -14.7, -14.4], "PBE0-D3(BJ)": [-15.0, -14.6, -14.3, -14.1], "r²SCAN-D4": [-14.8, -14.5, -14.2, -14.0], "range": [2.5, 1.9, 1.7, 1.4]}, "ωB97M-V_log10_chance_per_collision": [-8.0, -7.3, -6.7, -6.3], "ωB97M-V_limited_at_300_°C_by": "a saddle", "ωB97M-V_tunnelling_factor_at_the_highest_saddle": [4.2, 2.4, 1.8, 1.5]}, "run_times": ["search over shapes, conformers and spins, with the learned potential OrbMol-v2, 2 runs (27 to 28 atoms): 130 to 161 s each on 16 vCPUs (AMD EPYC).", "ωB97X-D3(BJ) relaxations and vibrations, and single points in four functionals, in PySCF, 2 runs (27 to 28 atoms): 1,837 to 3,752 s each on 16 vCPUs (AMD EPYC).", "search over shapes, conformers and spins, with the learned potential OrbMol-v2, 2 runs (4 to 5 atoms): 9 to 13 s each on 4 vCPUs (AMD EPYC, Intel Xeon).", "ωB97X-D3(BJ) relaxations and vibrations, and single points in four functionals, in PySCF, 2 runs (4 to 5 atoms): 15 to 17 s each on 4 vCPUs (AMD EPYC).", "search for a reaction's path, with the learned potential OrbMol-v2, 2 runs (32 atoms): 1,477 to 1,943 s each on 16 vCPUs (AMD EPYC).", "ωB97X-D3(BJ) saddle search and vibrations, and single points in four functionals, in PySCF (32 atoms): 4,421 s on 16 vCPUs (AMD EPYC)."]}